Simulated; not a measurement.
{"formula": "V6Ge2P", "space_group": "P-62m", "property": "plasma frequency and Fermi velocity", "method": {"name": "r²SCAN", "program": "The DFT code and BoltzTraP2 26.3.1", "known_error": "In our tests on 28 metals, its plasma frequencies missed the measured ones by 13% in the median and were mostly too high, most of all in the magnets Fe and FeSn, at 1.7 and 2.6 times the measured."}, "notes": ["BoltzTraP2 interpolated the bands from 154 irreducible k-points. The sums over the Fermi surface are at 300 K, without spin–orbit coupling. The plasma frequency is Drude's, unscreened. All electrons are taken to have one mean free path λ, which isn't calculated. Correlations that make electrons heavier are left out.", "These are the figures of the magnetic order that is given, and can change much with that order.", "The remaining notes are on the crystal's structure and ground state.", "r²SCAN can give a metal moments that are too large, or that the real one lacks, and can choose the wrong order."], "structure": {"cell": {"a": 6.698, "c": 3.166}, "sites": [["V", "3f", 0.2545, 0, 0], ["V", "3g", 0.6201, 0, 0.5], ["Ge", "2c", "1/3", "2/3", 0], ["P", "1b", 0, 0, 0.5]], "relaxed_in": "r²SCAN", "starting_structure": "a guess, made by putting other elements into another crystal's structure, and relaxing or resizing it with learned potentials"}, "values": {"plasma_frequency_eV": 1.76, "rms_fermi_velocity_1e5_m_per_s": 1.57, "resistivity_times_mean_free_path_1e-16_ohm_m2": 29.1, "lowest_plasma_frequency_eV": 1.47, "highest_plasma_frequency_eV": 2.22, "resistivity_times_mean_free_path_along_best_axis_1e-16_ohm_m2": 19.6, "resistivity_times_mean_free_path_along_worst_axis_1e-16_ohm_m2": 38.6, "spin_polarisation_of_current_percent": 49}, "ground_state": {"method": "r²SCAN", "program": "dft", "energy_above_hull_meV_per_atom": 18, "magnetic_order": "ferrimagnetic"}, "notes_on_the_results": {"notes": ["The plasma frequency is 1.47 eV in the ab plane and 2.22 along c, with a root mean square of 1.76.", "The resistivity times λ is 38.6 × 10⁻¹⁶ Ω m² in the ab plane and 19.6 along c, with a harmonic mean of 29.1.", "The mean plasma frequency is 1.52 eV for the majority spin and 0.89 eV for the minority spin, which add in squares. In these sums the two spins have 0.29 and 0.37 states per eV and atom, with root-mean-square velocities of 2.05 and 1.05 × 10⁵ m/s. With one relaxation time, the current's spin polarisation is 49%, in favour of the majority spin."]}, "run_times": {"this_property": ["r²SCAN single point with band energies, 3 runs (9 atoms, 1,024 k-points, spin-polarised): from 17 s (bands at 64 k-points) to 37 s (bands at 320 k-points) on 16 vCPUs (AMD EPYC), summing to 81 s.", "BoltzTraP2, band interpolation and Boltzmann transport, 2 runs (9 atoms): 5 s (11 bands, 64 irreducible k-points) and 5 s (12 bands, 154 irreducible k-points) on 4 vCPUs (AMD EPYC).", "Together these used 22 vCPU-minutes."]}}